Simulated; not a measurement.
{"series": "Ordered monolayers: R–C≡CH → RCC* + ½ H₂; bare Co(0001); 4.76 molecules per nm²", "what_changes": "the tail", "about": "These values are gathered from the members' own records, and the series may have further members that aren't given here. A pair of members is compared in the methods that have both. The methods disagree on it if two put it in opposite orders, each by more than any stated margin, and it's otherwise too close to tell if one is within that margin. Signs are counted likewise. A percentage is null where the mean size is within the margin. Agreement between methods doesn't show that they're right.", "quantities": [{"quantity": "the energy of the equation, per molecule, in eV", "methods_and_checks": ["Plane-wave PAW DFT in VASP 6.6.1, at 0 K with no vibrations. rev-vdW-DF2 relaxed the structures, and r²SCAN+rVV10, optB88-vdW and BEEF-vdW are single points on those. These calculations missed our marks against measured monolayers, as their changes of work function are off by 69 to 87%, mostly too negative, and their energies are unchecked. A second, harder search of 55 random layers found a packing over 0.1 eV lower for 3 of them, by up to 0.3 eV (16%). It moved their changes of work function, which depend strongly on the packing, by about 0.14 eV (12%) on average, and by up to 1.6 eV."], "members": [{"member": "R = butyl", "rev-vdW-DF2": -2.36, "r²SCAN+rVV10": -2.24, "optB88-vdW": -2.28, "BEEF-vdW": -1.54}, {"member": "R = phenyl", "rev-vdW-DF2": -2.38, "r²SCAN+rVV10": -2.28, "optB88-vdW": -2.34, "BEEF-vdW": -1.51}, {"member": "R = octyl", "rev-vdW-DF2": -2.66, "r²SCAN+rVV10": -2.56, "optB88-vdW": -2.74, "BEEF-vdW": -1.72}, {"member": "R = dodecyl", "rev-vdW-DF2": -3.0, "r²SCAN+rVV10": -2.9, "optB88-vdW": -3.21, "BEEF-vdW": -2.09}, {"member": "R = octadecyl", "rev-vdW-DF2": -3.5, "r²SCAN+rVV10": -3.4, "optB88-vdW": -3.92, "BEEF-vdW": -2.49}], "agreement": {"margin": 0.1, "all methods": {"on_each_member's_sign": {"agree": 5, "disagree": 0}, "on_each_pair's_order": {"agree": 9, "disagree": 0, "too_close_to_tell": 1}}, "r²SCAN+rVV10 against rev-vdW-DF2": {"on_each_member's_sign": {"agree": 5, "disagree": 0}, "on_each_pair's_order": {"agree": 9, "disagree": 0, "too_close_to_tell": 1}, "mean_difference": 0.104, "mean_absolute_difference_as_percent_of_the_mean_size": 3.7, "mean_absolute_difference_in_changes_between_members_as_percent_of_their_mean_size": 1.4}, "optB88-vdW against rev-vdW-DF2": {"on_each_member's_sign": {"agree": 5, "disagree": 0}, "on_each_pair's_order": {"agree": 9, "disagree": 0, "too_close_to_tell": 1}, "mean_difference": -0.118, "mean_absolute_difference_as_percent_of_the_mean_size": 6.0, "mean_absolute_difference_in_changes_between_members_as_percent_of_their_mean_size": 43.1}, "BEEF-vdW against rev-vdW-DF2": {"on_each_member's_sign": {"agree": 5, "disagree": 0}, "on_each_pair's_order": {"agree": 9, "disagree": 0, "too_close_to_tell": 1}, "mean_difference": 0.91, "mean_absolute_difference_as_percent_of_the_mean_size": 32.7, "mean_absolute_difference_in_changes_between_members_as_percent_of_their_mean_size": 15.5}}}, {"quantity": "the change of work function, in eV", "methods_and_checks": ["Plane-wave PAW DFT in VASP 6.6.1, at 0 K with no vibrations. rev-vdW-DF2 relaxed the structures, and r²SCAN+rVV10, optB88-vdW and BEEF-vdW are single points on those. These calculations missed our marks against measured monolayers, as their changes of work function are off by 69 to 87%, mostly too negative, and their energies are unchecked. A second, harder search of 55 random layers found a packing over 0.1 eV lower for 3 of them, by up to 0.3 eV (16%). It moved their changes of work function, which depend strongly on the packing, by about 0.14 eV (12%) on average, and by up to 1.6 eV."], "members": [{"member": "R = butyl", "rev-vdW-DF2": -1.37, "r²SCAN+rVV10": -1.46, "optB88-vdW": -1.31, "BEEF-vdW": -1.18}, {"member": "R = phenyl", "rev-vdW-DF2": -1.39, "r²SCAN+rVV10": -1.39, "optB88-vdW": -1.32, "BEEF-vdW": -1.16}, {"member": "R = octyl", "rev-vdW-DF2": -1.36, "r²SCAN+rVV10": -1.43, "optB88-vdW": -1.31, "BEEF-vdW": -1.17}, {"member": "R = dodecyl", "rev-vdW-DF2": -1.4, "r²SCAN+rVV10": -1.48, "optB88-vdW": -1.34, "BEEF-vdW": -1.22}, {"member": "R = octadecyl", "rev-vdW-DF2": -1.38, "r²SCAN+rVV10": -1.44, "optB88-vdW": -1.33, "BEEF-vdW": -1.16}], "agreement": {"margin": 0.3, "all methods": {"on_each_member's_sign": {"agree": 5, "disagree": 0}, "on_each_pair's_order": {"agree": 0, "disagree": 0, "too_close_to_tell": 10}}, "r²SCAN+rVV10 against rev-vdW-DF2": {"on_each_member's_sign": {"agree": 5, "disagree": 0}, "on_each_pair's_order": {"agree": 0, "disagree": 0, "too_close_to_tell": 10}, "mean_difference": -0.06, "mean_absolute_difference_as_percent_of_the_mean_size": 4.3, "mean_absolute_difference_in_changes_between_members_as_percent_of_their_mean_size": null}, "optB88-vdW against rev-vdW-DF2": {"on_each_member's_sign": {"agree": 5, "disagree": 0}, "on_each_pair's_order": {"agree": 0, "disagree": 0, "too_close_to_tell": 10}, "mean_difference": 0.058, "mean_absolute_difference_as_percent_of_the_mean_size": 4.2, "mean_absolute_difference_in_changes_between_members_as_percent_of_their_mean_size": null}, "BEEF-vdW against rev-vdW-DF2": {"on_each_member's_sign": {"agree": 5, "disagree": 0}, "on_each_pair's_order": {"agree": 0, "disagree": 0, "too_close_to_tell": 10}, "mean_difference": 0.202, "mean_absolute_difference_as_percent_of_the_mean_size": 14.6, "mean_absolute_difference_in_changes_between_members_as_percent_of_their_mean_size": null}}}]}